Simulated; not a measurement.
{"property": "cleavage with guests", "host": "Pt", "host_structure": "fcc", "plane": "(1 1 1)", "guest": "Ru on Pt sites", "coverage": "3.72 per nm², which is 1 in 4 of the plane's own cells", "series": ["The cleavage of fcc Pt on (1 1 1), with guests on Pt sites, 1 in 4 cells", "The cleavage of fcc Pt on (1 1 1), with Ru on Pt sites"], "definition": "The guests lie in an ordered sheet at the cut. The work of separation is the energy to part the crystal at a cut, per unit area, and so is the sum of the two new faces' energies. The rigid one moves the two sides apart with no atom relaxed, and the traction is its slope with the opening. The relaxed work's change for each guest is the guest's energy on the new face less that in the crystal, which is the segregation energy in Rice and Wang's theory of embrittlement. A negative one weakens the crystal. The number of guests is fixed, as in a fast fracture, and every cell is neutral. The relaxed work takes them from their lowest form in the crystal to their lowest on a face, and the rigid one parts the crystal as it has relaxed around them. The rigid values are those of one cut. The cut one layer further along, or one that leaves the guests on the other half, can be weaker. Other defects of the same atoms in the crystal, such as an interstitial guest beside a vacancy, weren't searched, and may be lower. The z axis is the plane's normal, so a slab's upper face is (1 1 1).", "method": "r²SCAN in VASP 6.6.1 (a patched build), on 28 sites that are 15.9 Å thick, in a cell of 5.57 × 5.57 Å at 60°, with about 12.5 Å of vacuum once they're apart. The learned potential PET-MAD ranked the plane's cuts, of which r²SCAN's lowest was taken, and searched the clean faces for a reconstruction in this cell. It then relaxed the guest from the faces' outermost Pt sites, and from each sort of Pt site in the crystal, in 22 relaxations. r²SCAN relaxed the lowest forms, and every value and structure here is DFT's. In the crystal the plane's lattice and the cell's lean were held, and its height relaxed on the coarser mesh, so the traction at no opening isn't quite zero. The guest was given no moment of its own in its relaxations. Proposed forms in which a layer peels off, or a whole dense plane of a clean face slides onto other sites, were left out, since in a metastable crystal they begin another phase. The slab's middle, with 4 of its atoms, was held as in the crystal. The rest was relaxed on 25 k-points, and the energy is on 64 k-points, with Methfessel–Paxton smearing of 0.16 eV and, where its faces differ, a dipole correction. A relaxation had that only if the slab has a gap and its two vacuum levels differ by over 1 eV. The closed cell has the same points in the plane, and its cut was opened by lengthening its third vector, with fewer points along that as it opens, which can move the curve's tail by up to 3% of the work. All values are from plane waves to 600 eV and the PAW datasets Pt_sv_GW and Ru_sv_GW. Stresses were corrected for the basis's Pulay stress. The clean cells were run without spin. PBEsol, RPBE and r²SCAN+rVV10 repeated the key energies, and the traction at r²SCAN's peak, as single points on its structures, strained to their own lattices, but for r²SCAN+rVV10, which is on r²SCAN's. The other functionals had the starting moments of r²SCAN's magnetic states, and tried no others. Bader's charges are from critic2. Neighbours are listed out to 3.40 Å, or to 1.22 times the nearest one's distance if that is more, and gaps are those on the k-mesh. There is no spin–orbit coupling, zero-point motion or temperature.", "known_errors": "On the cases calculated so far, the main method missed its check against published measurements, most of them taken from abstracts or at second hand: against solutes' measured enthalpies of segregation to elements' surfaces, the sign was right in 63 of 69. The size was off by 85% (0.33 eV) at the median of 30, and typically 1.7 times the measured one, and the order was right in 87% of the pairs whose measurements differ by over 30%. In a few tests, a finer k-mesh, a thicker slab or single points in a second code, our DFT code, moved a guest's change in the relaxed work by about 0.01 eV, or under 1% of its cell's work. A harder search of 9 random cases moved none by over 0.01 eV. Those forms are included, but a face, or a guest on a site, may have a lower one too. The changes in the rigid work and the traction depend far more on the guest's form, and on how it lies to the cut: with N in AlN, two equally low forms give the first as 0.0 and −1.0 eV. ", "doubts": ["r²SCAN gives the unstrained Pt moments of up to 0.41 μB, which lower it by 3 meV an atom. It isn't a ferromagnet, so that was taken as the functional's error, and its own atoms were given no moments."], "change_in_the_relaxed_work_eV_per_guest": {"r2SCAN": 0.51, "PBEsol": 0.51, "RPBE": 0.5, "r2SCAN+rVV10": 0.5}, "agreement_on_that_change": "The methods agree on the sign. They span 0.01 eV, or 2% of their mean size.", "change_in_the_relaxed_work_percent": {"r2SCAN": 8.9, "PBEsol": 8.3, "RPBE": 11.3, "r2SCAN+rVV10": 7.0}, "change_in_the_rigid_work_eV_per_guest": {"r2SCAN": 0.62, "PBEsol": 0.61, "RPBE": 0.61, "r2SCAN+rVV10": 0.62}, "change_in_the_peak_traction_percent": {"r2SCAN": 10.2, "PBEsol": 8.4, "RPBE": 10.4, "r2SCAN+rVV10": 9.2}, "agreement_on_the_traction's_change": "The methods agree on the sign. They span 2 percentage points, or 21% of their mean size.", "relaxed_work_of_separation_J_per_m2": {"with_guests": {"r2SCAN": 3.71, "PBEsol": 4.03, "RPBE": 2.88, "r2SCAN+rVV10": 4.51}, "clean": {"r2SCAN": 3.41, "PBEsol": 3.72, "RPBE": 2.59, "r2SCAN+rVV10": 4.21}}, "peak_traction_GPa": {"with_guests": {"r2SCAN": 30.1, "PBEsol": 33.3, "RPBE": 25.9, "r2SCAN+rVV10": 32.6}, "clean": {"r2SCAN": 27.3, "PBEsol": 30.7, "RPBE": 23.5, "r2SCAN+rVV10": 29.9}}, "cut": {"bonds_broken_in_the_cell": "12 Pt–Pt of 2.79 Å", "outermost_atoms": "4 Pt on both faces", "gap_between_its_atomic_planes_ang": 2.27}, "perfect_crystal_r2SCAN": {"space_group": "Fm-3m (225)", "conventional_cell_to_which_the_indices_refer": {"a_ang": 3.94}, "atoms": [{"element": "Pt", "neighbours_ang": "12 Pt at 2.786", "bader_charge_e": 0.0}]}, "guest_in_the_crystal_r2SCAN": {"distance_from_the_cut's_middle_ang": 1.11, "neighbours_ang": "6 Pt at 2.737, 6 Pt at 2.786", "bader_charge_e": 0.49, "expansion_along_the_normal_ang": -0.05, "starts_on_the_coarser_mesh": [{"start": "one of the search's", "ended": "as the one given"}], "structure": {"cell_ang": [[5.572, 0.0, 0.0], [2.786, 4.825, 0.0], [-2.786, -1.608, 15.877]], "atoms_ang": ["Pt 1.393 0.804 1.141", "Pt 2.787 1.609 3.391", "Pt 4.179 2.413 5.661", "Pt 5.571 3.216 7.941", "Pt 6.965 4.021 10.238", "Pt 8.370 4.832 12.518", "Pt 2.798 3.210 1.091", "Pt 4.179 4.019 3.391", "Pt 5.571 4.825 5.667", "Pt 6.965 5.630 7.941", "Pt 8.359 6.433 10.218", "Pt 9.750 7.224 12.518", "Pt 11.143 8.042 14.743", "Pt 4.179 0.818 1.091", "Pt 5.570 1.609 3.391", "Pt 6.965 2.412 5.667", "Pt 8.358 3.216 7.941", "Pt 9.750 4.023 10.218", "Pt 11.131 4.832 12.518", "Pt 12.536 5.629 14.743", "Pt 5.560 3.210 1.091", "Pt 6.965 4.021 3.371", "Pt 8.358 4.825 5.667", "Pt 9.750 5.629 7.948", "Pt 11.142 6.433 10.218", "Pt 12.536 7.238 12.468", "Pt 13.929 8.042 14.743", "Ru 9.750 5.629 14.743"]}}, "guest_on_a_face_r2SCAN": {"face": "upper", "height_over_the_host's_outermost_atom_ang": -0.17, "neighbours_ang": "3 Pt at 2.650, 6 Pt at 2.791", "bader_charge_e": 0.44, "work_function_eV": {"upper_face": 5.61, "lower_face": 5.74}, "starts_on_the_coarser_mesh": [{"start": "one of the search's", "ended": "as the one given"}], "structure": {"cell_ang": [[5.572, 0.0, 0.0], [2.786, 4.825, 0.0], [0.0, 0.0, 26.1]], "atoms_ang": ["Pt 1.391 0.810 6.233", "Pt 2.784 1.613 8.539", "Pt 4.179 2.417 10.797", "Pt 5.574 3.220 13.074", "Pt 6.970 4.022 15.378", "Pt 8.372 4.829 17.630", "Pt 2.783 3.223 6.228", "Pt 4.178 4.027 8.539", "Pt 5.572 4.830 10.812", "Pt 6.967 5.633 13.074", "Pt 8.364 6.435 15.336", "Pt 9.759 7.230 17.630", "Pt 11.155 8.040 19.908", "Pt 4.177 0.809 6.228", "Pt 5.571 1.613 8.539", "Pt 6.964 2.418 10.812", "Pt 8.360 3.220 13.074", "Pt 9.756 4.024 15.335", "Pt 11.145 4.829 17.629", "Pt 12.546 5.630 19.907", "Pt 5.571 3.223 6.228", "Pt 6.964 4.026 8.541", "Pt 8.357 4.830 10.812", "Pt 9.752 5.633 13.074", "Pt 11.147 6.434 15.335", "Pt 12.545 7.238 17.593", "Pt 13.938 8.041 19.907", "Ru 9.761 5.628 19.741"]}}, "clean_slab_r2SCAN": {"work_function_eV": 5.73, "largest_move_from_the_crystal's_sites_ang": 0.02}, "rigid_opening_with_guests_r2SCAN": {"columns": ["opening_ang", "energy_J_per_m2", "traction_GPa"], "rows": ["0 | 0.0 | 0.08", "0.25 | 0.367 | 25.5", "0.45 | 0.938 | 30.1", "0.65 | 1.528 | 28.1", "0.9 | 2.163 | 22.4", "1.4 | 3.001 | 11.8", "2.2 | 3.556 | 3.62", "apart | 3.787 | –"]}, "rigid_opening_clean_r2SCAN": {"columns": ["opening_ang", "energy_J_per_m2", "traction_GPa"], "rows": ["0 | 0.0 | 0.3", "0.25 | 0.335 | 23.3", "0.45 | 0.857 | 27.3", "0.65 | 1.392 | 25.3", "0.9 | 1.962 | 20.0", "1.4 | 2.712 | 10.5", "2.2 | 3.211 | 3.26", "apart | 3.417 | –"]}, "run_times": ["r²SCAN relaxation of the crystal, in VASP (1 atoms): 177 s on 16 vCPUs (AMD EPYC).", "a search of cuts and their faces on the learned potential PET-MAD (7 atoms): 94 s on 16 vCPUs (AMD EPYC).", "r²SCAN relaxation of a slab, in VASP (7 atoms): 648 s on 16 vCPUs (AMD EPYC).", "r²SCAN relaxation of a slab, from a shake, in VASP (7 atoms): 1,343 s on 16 vCPUs (AMD EPYC).", "a search of faces in a wider cell on the learned potential PET-MAD (28 atoms): 255 s on 16 vCPUs (AMD EPYC).", "r²SCAN relaxation of a slab, in VASP, 2 runs (28 atoms): 602 to 2,179 s each on 32 vCPUs (Intel Xeon).", "r²SCAN relaxation of a slab, from a shake, in VASP (28 atoms): 2,604 s on 32 vCPUs (AMD EPYC).", "a search of a guest's sites on the learned potential PET-MAD (28 atoms): 72 s on 16 vCPUs (AMD EPYC).", "r²SCAN single point of the closed cell, in VASP, 3 runs (28 atoms): 256 to 1,979 s each on 32 vCPUs (AMD EPYC, Intel Xeon).", "r²SCAN single point of a slab, in VASP, 4 runs (28 atoms): 685 to 2,933 s each on 32 vCPUs (AMD EPYC, Intel Xeon).", "r²SCAN single point of a partly opened cut, in VASP, 12 runs (28 atoms): 600 to 1,444 s each on 32 vCPUs (AMD EPYC, Intel Xeon).", "PBEsol relaxation of the crystal, in VASP (1 atoms): 25 s on 16 vCPUs (AMD EPYC).", "PBEsol single point of the closed cell, in VASP, 2 runs (28 atoms): 328 to 503 s each on 32 vCPUs (AMD EPYC).", "PBEsol single point of a slab, in VASP, 4 runs (28 atoms): 361 to 2,513 s each on 32 vCPUs (AMD EPYC, Intel Xeon).", "PBEsol single point of a partly opened cut, in VASP, 2 runs (28 atoms): 390 to 539 s each on 32 vCPUs (AMD EPYC).", "RPBE relaxation of the crystal, in VASP (1 atoms): 25 s on 16 vCPUs (AMD EPYC).", "RPBE single point of the closed cell, in VASP, 2 runs (28 atoms): 309 to 406 s each on 32 vCPUs (AMD EPYC).", "RPBE single point of a slab, in VASP, 4 runs (28 atoms): 527 to 4,356 s each on 32 vCPUs (AMD EPYC, Intel Xeon).", "RPBE single point of a partly opened cut, in VASP, 2 runs (28 atoms): 371 to 386 s each on 32 vCPUs (AMD EPYC, Intel Xeon).", "r²SCAN+rVV10 single point of the closed cell, in VASP, 2 runs (28 atoms): 476 to 1,210 s each on 32 vCPUs (AMD EPYC, Intel Xeon).", "r²SCAN+rVV10 single point of a slab, in VASP, 4 runs (28 atoms): 836 to 5,862 s each on 32 vCPUs (AMD EPYC, Intel Xeon).", "r²SCAN+rVV10 single point of a partly opened cut, in VASP, 2 runs (28 atoms): 682 to 1,562 s each on 32 vCPUs (AMD EPYC, Intel Xeon).", "r²SCAN relaxation of the crystal with its guest, in VASP (28 atoms): 1,684 s on 32 vCPUs (AMD EPYC)."]}